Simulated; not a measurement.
{"material": "amorphous Al₄₉Si₄₁Sc₁₀ oxide", "family": "silicate, aluminate and oxynitride glasses", "design": {"Al": 49, "Mg": 0, "Sr": 0, "La": 0, "Y": 0, "Sc": 10, "Ta": 0, "Ti": 0, "nitrogen": 0}, "nominal_atomic_percent": {"Al": 18.11, "Si": 15.16, "Sc": 3.7, "O": 63.03}, "method": "One small cell of this glass, which a learned potential quenched from the melt. r²SCAN in the DFT code relaxed the atoms without spin, in a cell whose volume the potential had set, and HSE06 was run on the result. A gap lies between a cell's highest filled and lowest empty levels at Γ, so tail and defect states count. The formation energy is from the elements' crystals and O₂ and N₂ molecules, with no correction. The quench is many orders of magnitude faster than any real melt's, and the glass has no hydrogen or pores, so a deposited film may be denser or lighter. This composition may crystallise or unmix when it is really melted.", "check_against_measurements": "None of these values has been checked against measurements.", "atoms_in_the_cell": {"Al": 15, "O": 51, "Sc": 3, "Si": 12}, "shows_crystalline_order": false, "formation_energy_ev_per_atom": -3.075, "r2scan_gap_ev": 5.041, "hse06_gap_ev": 6.159, "relaxation": {"converged": true, "steps": 6, "energy_change_ev": -0.075, "largest_force_left_ev_per_angstrom": 0.047}, "structure_from_the_learned_potential": {"cubic_cell_side_angstrom": 10.169, "positions_angstrom": {"Al": [[3.523, 8.351, 5.965], [6.667, 9.376, 9.385], [8.932, 9.036, 6.792], [1.923, 6.969, 3.698], [1.489, 6.9, 7.059], [6.185, 8.075, 5.144], [5.874, 0.542, 6.811], [0.974, 1.267, 1.501], [5.459, 2.188, 9.281], [4.596, 5.687, 4.214], [0.994, 3.549, 7.78], [2.924, 1.335, 6.046], [7.09, 5.67, 2.795], [4.005, 7.863, 9.16], [6.719, 6.333, 8.801]], "O": [[5.156, 3.41, 8.07], [3.676, 1.874, 9.69], [6.665, 5.877, 7.135], [8.759, 4.972, 5.473], [0.526, 4.12, 3.952], [5.85, 0.568, 8.591], [5.061, 2.847, 2.812], [6.119, 5.41, 10.128], [9.763, 0.241, 5.977], [8.866, 8.96, 2.595], [4.585, 7.208, 5.109], [7.326, 0.631, 3.199], [1.858, 7.439, 5.433], [9.568, 1.717, 2.053], [7.993, 4.103, 3.089], [8.34, 9.13, 8.603], [8.418, 6.519, 9.078], [7.529, 1.041, 6.66], [1.579, 3.537, 9.455], [0.09, 7.915, 7.708], [4.74, 1.777, 6.157], [3.898, 4.197, 0.615], [9.654, 2.647, 7.44], [2.408, 2.483, 1.717], [6.554, 2.396, 0.381], [6.66, 3.576, 5.894], [8.978, 2.37, 4.852], [5.805, 7.905, 8.883], [3.572, 9.401, 9.778], [5.322, 5.639, 2.398], [9.964, 7.991, 0.389], [1.401, 0.734, 10.071], [2.056, 2.759, 6.625], [1.25, 0.21, 2.962], [0.456, 6.964, 2.809], [5.216, 9.254, 6.167], [3.074, 7.613, 7.631], [8.174, 6.61, 1.881], [2.863, 9.915, 5.099], [6.848, 9.413, 0.924], [1.271, 5.171, 7.046], [3.818, 0.533, 2.721], [2.852, 2.341, 4.328], [2.891, 5.505, 3.736], [6.37, 8.335, 3.4], [2.723, 0.451, 7.614], [4.282, 4.419, 5.573], [2.878, 8.253, 3.045], [6.54, 5.844, 4.517], [3.839, 6.718, 0.267], [7.785, 8.247, 5.827]], "Sc": [[6.959, 2.403, 2.204], [2.131, 4.177, 5.121], [9.412, 0.596, 3.639]], "Si": [[8.97, 1.675, 6.381], [2.709, 9.762, 3.44], [7.2, 5.117, 5.862], [9.464, 7.544, 1.914], [4.772, 5.549, 0.803], [3.648, 2.14, 2.94], [2.805, 3.142, 0.203], [2.753, 0.467, 9.21], [9.303, 7.82, 9.101], [7.199, 9.324, 2.476], [9.165, 3.929, 4.269], [5.149, 3.371, 6.475]]}}, "structure_relaxed_by_dft": {"cubic_cell_side_angstrom": 10.169, "positions_angstrom": {"Al": [[3.521, 8.362, 5.989], [6.648, 9.361, 9.384], [8.933, 9.04, 6.807], [1.932, 6.976, 3.697], [1.486, 6.891, 7.059], [6.185, 8.082, 5.15], [5.865, 0.557, 6.801], [0.998, 1.25, 1.481], [5.478, 2.192, 9.286], [4.59, 5.692, 4.238], [0.982, 3.548, 7.775], [2.907, 1.327, 6.049], [7.089, 5.695, 2.804], [4.006, 7.85, 9.178], [6.74, 6.307, 8.808]], "O": [[5.221, 3.391, 8.045], [3.685, 1.877, 9.674], [6.669, 5.835, 7.144], [8.76, 4.967, 5.466], [0.517, 4.159, 3.942], [5.865, 0.574, 8.586], [5.036, 2.852, 2.86], [6.123, 5.401, 10.138], [9.763, 0.252, 6.012], [8.85, 8.972, 2.601], [4.582, 7.216, 5.128], [7.335, 0.652, 3.154], [1.853, 7.458, 5.44], [9.602, 1.731, 2.044], [7.984, 4.114, 3.083], [8.328, 9.119, 8.603], [8.433, 6.508, 9.083], [7.51, 1.065, 6.628], [1.59, 3.542, 9.445], [0.086, 7.909, 7.73], [4.725, 1.781, 6.135], [3.92, 4.18, 0.612], [9.625, 2.681, 7.428], [2.411, 2.482, 1.705], [6.535, 2.374, 0.427], [6.651, 3.578, 5.833], [9.005, 2.358, 4.821], [5.807, 7.872, 8.885], [3.611, 9.401, 9.793], [5.324, 5.634, 2.405], [9.958, 8.008, 0.4], [1.424, 0.71, 10.058], [2.039, 2.749, 6.622], [1.26, 0.18, 2.93], [0.451, 7.009, 2.829], [5.217, 9.248, 6.194], [3.067, 7.605, 7.649], [8.167, 6.631, 1.89], [2.862, 9.911, 5.086], [6.832, 9.383, 0.919], [1.255, 5.161, 7.03], [3.824, 0.534, 2.722], [2.802, 2.322, 4.322], [2.896, 5.511, 3.748], [6.346, 8.377, 3.413], [2.747, 0.426, 7.61], [4.265, 4.424, 5.594], [2.913, 8.24, 3.036], [6.539, 5.868, 4.528], [3.816, 6.706, 0.287], [7.79, 8.258, 5.835]], "Sc": [[6.925, 2.423, 2.236], [2.118, 4.162, 5.119], [9.425, 0.606, 3.59]], "Si": [[8.97, 1.684, 6.369], [2.72, 9.744, 3.428], [7.202, 5.111, 5.856], [9.463, 7.568, 1.923], [4.772, 5.547, 0.81], [3.632, 2.133, 2.949], [2.814, 3.139, 0.194], [2.786, 0.453, 9.211], [9.291, 7.821, 9.109], [7.188, 9.335, 2.472], [9.166, 3.937, 4.253], [5.157, 3.364, 6.446]]}}, "run_times": ["a learned potential's quench at 7 K/ps in LAMMPS, 4 melts to a run, 4 runs (403 atoms): 3,317 to 4,149 s each on 4 vCPUs (AMD EPYC, Intel Xeon).", "a learned potential's quench of 6 small cells in LAMMPS (81 atoms): 198 s on 4 vCPUs (Intel Xeon).", "r²SCAN relaxation, 6 runs (81 to 84 atoms): 27 to 55 s each on 16 vCPUs (AMD EPYC, Intel Xeon).", "r²SCAN single point, 6 runs (81 to 84 atoms): 6 to 19 s each on 16 vCPUs (AMD EPYC, Intel Xeon).", "HSE06 single point, 6 runs (81 to 84 atoms): 14 to 33 s each on 16 vCPUs (AMD EPYC, Intel Xeon)."]}